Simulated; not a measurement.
{"formula": "FrGaO2", "space_group": "Ima2", "property": "Bader charges", "method": {"name": "r²SCAN, with Bader's analysis of the density", "program": "our DFT code", "known_error": "In our tests on over 100 crystals, our DFT code's and VASP's mean charges of an element differed by 0.01 e in the median, and by about 0.3 e at most, in perchlorates, where our DFT code's match a calculation with all the electrons."}, "notes": ["A Bader charge is not an oxidation state: in a salt it's usually smaller, and in an alloy it also counts how the atoms share the space.", "Our own script averages the atoms' charges, and gives any maximum of the density on a bond between two like atoms of a non-metal or metalloid to those atoms.", "The values leave out spin–orbit coupling.", "The remaining notes are on the crystal's structure and ground state.", "Nearly all the compounds of Fr from which the hull is built are copies of like elements' compounds, so a missing competing phase is likelier than usual.", "The gap in r²SCAN is typically 20 to 30% too narrow, by our tests."], "values": {"mean_charges_e": {"Fr": 0.85, "Ga": 1.94, "O": -1.4}, "mean_basin_volumes_Å3": {"Fr": 33.2, "Ga": 8.5, "O": 16.2}}, "structure": {"cell": {"a": 5.963, "b": 8.435, "c": 5.906}, "sites": [["Fr", "4b", 0.25, 0.1257, 0], ["Ga", "4b", 0.25, 0.6258, 0.0013], ["O", "4a", 0, 0, 0.5411], ["O", "4b", 0.25, 0.7136, 0.7146]], "relaxed_in": "r²SCAN", "starting_structure": "a guess, made by putting other elements into another crystal's structure, with its cell estimated from like compounds, by learned potentials and a fit to DFT's volumes"}, "ground_state": {"method": "r²SCAN", "program": "our DFT code", "energy_above_hull_meV_per_atom": 0, "magnetic_order": "none"}, "notes_on_the_results": {"notes": ["The remaining notes are on the crystal's structure and ground state.", "The crystal's relaxation began in space group Pna2_1 with 16 atoms in the primitive cell, and ended within 0.03 Å of the higher symmetry of space group Ima2."]}, "run_times": {"this_property": ["Our DFT code, r²SCAN single point with Bader charges (8 atoms, 300 k-points): 45 s on 4 vCPUs (Intel Xeon)."]}}